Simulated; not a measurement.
{"film": "amorphous InGaZnO₄ (cooled at 3 K/ps)", "defect": "an oxygen vacancy", "series": "Oxygen vacancies in amorphous InGaZnO₄ (cooled at 3 K/ps), from site to site", "method": "Plane-wave PAW DFT in our DFT code, at the one k-point (¼, ¼, ¼) and at the film's own fixed lattice. r²SCAN found the structures, with the middle of a smooth cutoff at 330 eV in the searches and then at 540 eV. HSE06, DD-PBE0 and HISS are single points at those structures, at 510 eV. DD-PBE0 has 1/ε∞ = 0.275 of exact exchange, by the film's calculated ε∞, and HISS is a double range-separated hybrid. An even number of electrons was relaxed without spin, and then tested for a lower magnetic state in r²SCAN, but in the hybrids only at saddles with a narrow gap. \"HSE06, relaxed\" is no single point, but has each structure converged again in HSE06. At each charge DFT relaxed starting structures about the site, and for a full shell that stayed there a learned potential proposed more. The lowest form at the site was taken, which needn't be the lowest in the cell. Where hops were searched, it then settled, step by step, into any lower minimum that it reaches with its electrons kept, either over less than 0.2 eV or, if that minimum is no hop away, by a way no higher than its lowest hop. Values are for the settled form unless they say otherwise. A vacancy lies at that O site of the perfect film which is left over when all O are matched to those by the least movement, so it can move while trapped electrons stay on some of the same metals. An ionised one often settles at another site, and its main level then includes that move. Annealing, which wasn't done, would let an ionised one find lower sites and the glass close up further about it, and so raise its levels. A hop moves an O or H by over 1.5 Å to another site, or changes what an H is bonded to. It keeps any trapped electrons at every minimum and saddle on its way, and in r²SCAN has a barrier back of at least 0.15 eV. Its barrier is r²SCAN's highest saddle over the start, with no zero-point energy or correction for images. Where it has several, those within 0.1 eV of that one were tested too, and some lower ones, as where its prefactor is large. Its rate adds the waiting time over any of them that lengthens the wait by a quarter or more in some method. An untested one may still be the slowest. A rate is along that one way, and counts no time in any minimum but the start. A hop's end may fall further. A single hop may be undone, so these aren't the activation energies of diffusion. Climbing-image nudged elastic bands (NEBs) ran towards the likeliest neighbouring minima. A saddle was sought at each hump, and any that converged was relaxed down both sides, until saddles, or NEBs with no hump, joined the two ends, or a few rounds had run. The lowest hops found are given, with each sort of end in turn. Rates are from harmonic transition-state theory with quantum modes and no thermal expansion, times Skodje and Truhlar's tunnelling factor for a parabolic barrier. A prefactor is one saddle's rate divided by exp(−barrier/kT), so it includes the zero-point energy, which the barrier leaves out. Every method's rate has r²SCAN's prefactor, in which any other mode within 15 cm⁻¹ of zero counts as 15. The modes are the whole cell's, at the lower cutoff. Structures and charges are r²SCAN's. In, Ga and Zn count as bonded to O within 2.65, 2.35 and 2.5 Å, and to H within 2.45, 2.2 and 2.25. A bond to O is broken or made if it passes that by 0.15 Å on both sides. Coordinates are in Å from the O, the vacant site, the H or the middle of two H.", "film's_making": "The film is modelled by 8 cubic, periodic and stoichiometric cells of 168 atoms, with no surface and no hydrogen of their own. A learned potential cooled each from a melt, at 3 K/ps from 1,900 to 700 K, at no pressure. r²SCAN relaxed the cells to zero pressure, though a cube keeps a shear stress of about 1 GPa, and aged them: it put a vacancy (neutral, and +2) or a proton at each O, or a hydride beside each metal atom, relaxed, undid that and relaxed again, and kept any form that was over 0.04 eV lower with no O–O or metal–metal bond. A wider search can still find lower ones. A sputtered or ALD film isn't made so, and its structure may differ.", "known_errors": "At 34 sites r²SCAN's search was repeated with twice the effort and another seed. Of their 50 lowest barriers, 37 stayed within 0.05 eV. The rest moved by a median of 24%, and three several-fold, mostly as the defect began in another form. At the full cutoff and with opposite finite differences, 12 hops' r²SCAN prefactors moved by 0.08 of a decade (root mean square; 20%), but the harmonic approximation itself wasn't tested. Converged again in cells eight times as large, in r²SCAN at the lower cutoff, 61 barriers moved by 0.10 eV (root mean square; 12% of their mean), and most where the defect rearranges the film widely. Nine more had saddles whose filled level lay over r²SCAN's conduction edge or within 0.3 eV of it, and at least four of those ionised. Even with their electrons kept at the defect, the nine fell by 25% on average (17% in HSE06 at those structures), and two by over 75%. At the same structures, 31 r²SCAN barriers differed in VASP by 0.05 eV (root mean square; 6%). Against the RPA at the same structures, 36 barriers of defects with H were on average 12% lower in r²SCAN, and 7 to 8% in HSE06 and DD-PBE0, while HISS's scattered by 12%. For 24 of bare vacancies, the root mean square difference was 5% in HSE06 and DD-PBE0, 10% in r²SCAN and 14% in HISS. ", "lab_check": "We found no measured barrier or rate that is known to be this defect's, so these values are unchecked. Models of films' anneals and transistors' drift that were built on like calculations have missed their tests against measurements.", "cell": {"atoms": "In24 Ga24 Zn24 O96", "side_Å": 12.88, "film's_density_g/cm³": 5.88}, "site": "cell 5, site 91 (InGaZn), an O that was chosen at random, apart from its cell's others", "charges": [{"charge": "+2", "start": {"vacant_O_site_in_the_perfect_film": {"its_metals_(and_how_many_O_each_has)": "Ga at 1.87 Å (4 O), Zn at 2.06 Å (4 O), In at 2.12 Å (5 O)", "Bader_charge_e": -1.29, "electron's_potential_energy_over_the_mean_at_O_eV": -0.02}}, "search": "14 relaxations at neighbouring places, 24 NEBs and 29 saddles", "hops": [{"hop": "the vacancy moves", "saddles_on_the_way": 1, "film's_change": {"furthest_move": "O by 2.35 Å", "move_over_0.5_Å": "1 O, 1 In, 2 Zn and 1 Ga", "bonds_broken": "1 In–O, 1 Ga–O and 1 Zn–O", "bonds_made": "1 In–O and 1 Zn–O"}, "saddle": {"its_unstable_mode_moves_most": "O", "moving_O's_metals": "Ga at 1.87 Å (4 O), Ga at 2.10 Å (5 O), Zn at 2.37 Å (4 O), In at 2.58 Å (5 O)", "atoms_within_3.5_Å_of_the_moving_O_xyz": "O 0.00 0.00 0.00; Ga 0.08 -1.83 0.39; Ga 1.65 0.97 0.86; Zn 1.42 0.29 -1.88; O 0.32 2.38 0.92; In -1.83 1.65 0.75; O 1.84 -0.71 1.69; O -1.54 -2.38 -0.40; O -0.79 -0.60 -2.72; O 2.80 0.77 -0.63; O 1.68 -2.55 -0.44; Ga -1.27 1.19 -2.55; O -1.87 2.26 -1.17; O 0.47 1.97 -2.47; Ga -2.18 -1.56 -1.88; Zn 0.61 3.22 -0.86", "imaginary_wavenumber_cm⁻¹": 114}, "end": {"metals_about_the_emptied_site": "Ga2Zn"}, "end_over_the_start_eV": {"r²SCAN": -0.63, "HSE06": -0.69, "DD-PBE0": -0.7, "HISS": -0.77, "HSE06, relaxed": -0.69}, "barrier_eV": {"r²SCAN": 0.41, "HSE06": 0.39, "DD-PBE0": 0.39, "HISS": 0.39, "HSE06, relaxed": 0.39}, "barrier's_range_across_methods": {"eV": 0.03, "percent_of_their_mean": 7}, "zero-point_change_eV": 0.0, "rates": {"100 °C": {"prefactor_THz": 13.0, "log10_of_the_rate_per_second": {"r²SCAN": 7.5, "HSE06": 7.9, "DD-PBE0": 7.9, "HISS": 7.8, "HSE06, relaxed": 7.8}, "range_in_decades": 0.4}, "250 °C": {"prefactor_THz": 14.0, "log10_of_the_rate_per_second": {"r²SCAN": 9.2, "HSE06": 9.4, "DD-PBE0": 9.4, "HISS": 9.3, "HSE06, relaxed": 9.4}, "range_in_decades": 0.3}, "400 °C": {"prefactor_THz": 14.0, "log10_of_the_rate_per_second": {"r²SCAN": 10.1, "HSE06": 10.3, "DD-PBE0": 10.3, "HISS": 10.2, "HSE06, relaxed": 10.2}, "range_in_decades": 0.2}}}, {"hop": "the vacancy moves", "saddles_on_the_way": 1, "film's_change": {"furthest_move": "O by 2.04 Å", "move_over_0.5_Å": "1 O, 1 Zn and 1 Ga", "bonds_broken": "2 In–O", "bonds_made": "1 Zn–O"}, "saddle": {"its_unstable_mode_moves_most": "O", "moving_O's_metals": "Ga at 1.79 Å (4 O), Zn at 1.89 Å (4 O)", "atoms_within_3.5_Å_of_the_moving_O_xyz": "O 0.00 0.00 0.00; Ga 0.72 0.18 -1.63; Zn -0.28 -0.32 1.84; O -0.77 -0.71 -2.48; O 1.69 -0.38 2.22; O -2.49 -1.26 0.44; O 2.65 1.24 -0.24; Zn -0.59 2.48 1.53; In -1.63 -2.23 -1.30; O 1.14 1.82 -2.36; O -1.11 1.21 2.84; O 2.30 -0.85 -2.21", "imaginary_wavenumber_cm⁻¹": 165}, "end": {"metals_about_the_emptied_site": "In2GaZn"}, "end_over_the_start_eV": {"r²SCAN": 0.3, "HSE06": 0.24, "DD-PBE0": 0.25, "HISS": 0.25, "HSE06, relaxed": 0.24}, "barrier_eV": {"r²SCAN": 0.92, "HSE06": 0.87, "DD-PBE0": 0.87, "HISS": 0.83, "HSE06, relaxed": 0.87}, "barrier's_range_across_methods": {"eV": 0.09, "percent_of_their_mean": 10}, "zero-point_change_eV": 0.01, "rates": {"100 °C": {"prefactor_THz": 1.3, "log10_of_the_rate_per_second": {"r²SCAN": -0.3, "HSE06": 0.4, "DD-PBE0": 0.4, "HISS": 0.9, "HSE06, relaxed": 0.4}, "range_in_decades": 1.2}, "250 °C": {"prefactor_THz": 1.4, "log10_of_the_rate_per_second": {"r²SCAN": 3.3, "HSE06": 3.8, "DD-PBE0": 3.8, "HISS": 4.2, "HSE06, relaxed": 3.8}, "range_in_decades": 0.9}, "400 °C": {"prefactor_THz": 1.5, "log10_of_the_rate_per_second": {"r²SCAN": 5.3, "HSE06": 5.7, "DD-PBE0": 5.7, "HISS": 6.0, "HSE06, relaxed": 5.7}, "range_in_decades": 0.7}}}, {"hop": "the vacancy moves", "saddles_on_the_way": 2, "film's_change": {"furthest_move": "O by 2.90 Å", "move_over_0.5_Å": "9 O, 3 Ga, 6 In and 3 Zn", "bonds_broken": "9 In–O, 2 Ga–O and 5 Zn–O", "bonds_made": "7 In–O, 2 Ga–O and 3 Zn–O"}, "saddle": {"its_unstable_mode_moves_most": "O", "moving_O's_metals": "Ga at 1.92 Å (4 O), In at 2.15 Å (5 O), Zn at 2.30 Å (4 O), In at 2.31 Å (6 O)", "atoms_within_3.5_Å_of_the_moving_O_xyz": "O 0.00 0.00 0.00; Ga 1.63 -0.86 -0.56; In -1.90 0.84 -0.58; Zn -0.94 -0.74 1.96; In 1.18 1.53 1.26; O 0.75 -0.18 2.58; O 2.75 0.31 0.37; O 0.87 -1.78 -2.01; O -0.75 2.56 0.97; O -2.43 0.43 1.46; O -1.43 0.97 -2.60; O 2.09 -2.55 0.14; Zn 0.57 1.81 -2.72", "imaginary_wavenumber_cm⁻¹": 72}, "end": {"metals_about_the_emptied_site": "In2GaZn"}, "end_over_the_start_eV": {"r²SCAN": -0.73, "HSE06": -0.8, "DD-PBE0": -0.82, "HISS": -1.01, "HSE06, relaxed": -0.8}, "barrier_eV": {"r²SCAN": 1.06, "HSE06": 1.03, "DD-PBE0": 1.04, "HISS": 1.07, "HSE06, relaxed": 1.0}, "barrier's_range_across_methods": {"eV": 0.07, "percent_of_their_mean": 6}, "zero-point_change_eV": 0.0, "rates": {"100 °C": {"prefactor_THz": 21.0, "log10_of_the_rate_per_second": {"r²SCAN": -1.0, "HSE06": -0.7, "DD-PBE0": -0.7, "HISS": -1.1, "HSE06, relaxed": -0.2}, "range_in_decades": 0.9}, "250 °C": {"prefactor_THz": 22.0, "log10_of_the_rate_per_second": {"r²SCAN": 3.1, "HSE06": 3.4, "DD-PBE0": 3.3, "HISS": 3.0, "HSE06, relaxed": 3.7}, "range_in_decades": 0.6}, "400 °C": {"prefactor_THz": 23.0, "log10_of_the_rate_per_second": {"r²SCAN": 5.4, "HSE06": 5.6, "DD-PBE0": 5.6, "HISS": 5.4, "HSE06, relaxed": 5.9}, "range_in_decades": 0.5}}}]}, {"charge": "0", "start": {"vacant_O_site_in_the_perfect_film": {"its_metals_(and_how_many_O_each_has)": "Ga at 1.87 Å (4 O), Zn at 2.06 Å (4 O), In at 2.12 Å (5 O)", "Bader_charge_e": -1.29, "electron's_potential_energy_over_the_mean_at_O_eV": -0.02}, "trapped_electrons": {"of_the_highest_filled_level": "In with 4 O has 19% (and gains 0.61 e), Zn with 3 O has 17% (and gains 0.37 e)", "closest_of_those_metals": "In–Zn at 2.58 Å, against 2.90 in the perfect film"}}, "search": "15 relaxations at neighbouring places, 18 NEBs and 22 saddles", "ionising": "It can give electrons to the conduction band. In r²SCAN the lowest such way found has its top 0.10 eV over the start. That is only an upper bound, and has no rate, since the band lies well over its true edge at this k-point. That way is lower than any hop that was found at this charge, so in r²SCAN it would probably ionise first.", "hops": [{"hop": "the vacancy moves", "saddles_on_the_way": 3, "at_the_highest": "a rearrangement on the way", "film's_change": {"furthest_move": "O by 2.19 Å", "move_over_0.5_Å": "7 O, 2 Zn and 1 In", "bonds_broken": "3 In–O, 2 Ga–O and 4 Zn–O", "bonds_made": "2 In–O and 6 Zn–O"}, "saddle": {"its_unstable_mode_moves_most": "O", "moving_O's_metals": "Zn at 1.88 Å (4 O), In at 2.13 Å (4 O)", "atoms_within_3.5_Å_of_the_moving_O_xyz": "O 0.00 0.00 0.00; Zn -1.28 0.33 1.33; In -1.19 0.32 -1.73; O 0.65 1.75 -1.94; Zn -0.73 -2.49 0.74; Ga 2.04 0.45 -1.79; O 2.29 -1.18 -1.05; O -2.42 1.64 0.50; O 0.47 -0.69 -2.92; In 1.15 2.83 -0.22; O -2.00 -1.38 1.90; O 1.13 -2.69 1.37; In 2.92 -1.54 0.92; O 1.64 2.50 1.72; O -0.70 0.66 3.36", "imaginary_wavenumber_cm⁻¹": 134}, "end": {"trapped_electrons": {"of_the_highest_filled_level": "Ga with 3 O has 20% (and gains 0.68 e), In with 4 O has 12% (and gains 0.44 e)", "closest_of_those_metals": "Ga–In at 2.93 Å, against 3.45 in the perfect film"}, "metals_about_the_emptied_site": "InGaZn"}, "end_over_the_start_eV": {"r²SCAN": 2.09, "HSE06": 2.03, "DD-PBE0": 2.03, "HISS": 2.1, "HSE06, relaxed": 2.02}, "barrier_eV": {"r²SCAN": 2.33, "HSE06": 2.27, "DD-PBE0": 2.27, "HISS": 2.32, "HSE06, relaxed": 2.28}, "barrier's_range_across_methods": {"eV": 0.06, "percent_of_their_mean": 3}, "zero-point_change_eV": -0.03, "rates": {"100 °C": {"prefactor_THz": 220.0, "log10_of_the_rate_per_second": {"HSE06": -16.3, "DD-PBE0": -16.3, "HISS": -17.0, "HSE06, relaxed": -16.4}, "range_in_decades": 0.7}, "250 °C": {"prefactor_THz": 220.0, "log10_of_the_rate_per_second": {"HSE06": -7.5, "DD-PBE0": -7.5, "HISS": -8.0, "HSE06, relaxed": -7.6}, "range_in_decades": 0.5}, "400 °C": {"prefactor_THz": 220.0, "log10_of_the_rate_per_second": {"HSE06": -2.7, "DD-PBE0": -2.6, "HISS": -3.0, "HSE06, relaxed": -2.7}, "range_in_decades": 0.4}}}], "notes": ["At the start, in r²SCAN, the highest filled level lies over the conduction edge or within 0.3 eV of it, so in a larger cell the band may take its electrons."]}], "note_on_the_runs": "A run of rough relaxations has up to four, with the time of all and the steps of the longest.", "run_times": ["rough r²SCAN relaxations of a search, in our DFT code, 8 runs (167 atoms): 200 to 450 s each on 8 vCPUs (AMD EPYC).", "rough r²SCAN bands, with their saddles and descents, in our DFT code, 42 runs (167 atoms): 100 to 1,908 s each on 8 vCPUs (AMD EPYC).", "r²SCAN saddle search and single point, in our DFT code, 5 runs (167 atoms): 227 to 309 s each on 8 vCPUs (AMD EPYC).", "single points in HSE06, DD-PBE0, HISS, with the search for lower states, in our DFT code, 8 runs (167 atoms): 36 to 50 s each on one H200.", "HSE06 saddle search and single point, in our DFT code, 4 runs (167 atoms): 29 to 53 s each on one H200.", "r²SCAN relaxation and single point, in our DFT code, 4 runs (167 atoms): 195 to 241 s each on 8 vCPUs (AMD EPYC).", "HSE06 relaxation and single point, in our DFT code, 4 runs (167 atoms): 22 to 35 s each on one H200.", "the whole cell's rough r²SCAN force constants, by finite differences, in our DFT code, 6 runs (167 atoms): 160 to 188 s each on one H200."]}